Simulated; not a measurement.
{"property": "how strain changes a point defect's energies", "host": "rock-salt MgO", "formula": "MgO", "defect": "Cu on a site of Mg", "symbol": "Cu_Mg", "method": "Plane-wave PAW DFT, in a supercell of 160 sites with one k-point away from Γ, Gaussian smearing of 0.01 eV and no symmetry, at 0 K and without vibrations, dispersion or spin–orbit coupling. Each charge starts from its own lowest site, structure and spin, which a search of many sites, rebonded shapes and random moves had found in r²SCAN and HSE06, without strain. HSE06 relaxed the atoms to 0.005 eV/Å without strain, and to 0.01 at each strain of the series. DD-r²SCAN and r²SCAN each moved the atoms again, without strain. Each method has its own lattice and elastic constants, and its cutoff's middle is 510 eV in HSE06, 570 eV in DD-r²SCAN and 570 eV in r²SCAN. DD-r²SCAN is a dielectric-dependent global hybrid on r²SCAN, whose 33.3% of exact exchange is the inverse of r²SCAN's optical permittivity. G₀W₀ gives only the slope of the host's gap, on r²SCAN's orbitals and lattice and among 6×6×6 k-points. Each relaxed cell was searched for lower electronic states, with an open shell's net spin held. A strained one starts from the unstrained structure and magnetic order, so another form may come lower under strain. Dipoles come from the stress less the perfect supercell's, averaged over the defect's own symmetry. Charged formation energies have Kumagai and Oba's correction, with r²SCAN's static permittivity and its slope in the strain. Their dipoles take the band edge's own slope, in place of the program's estimated offset.", "known_error": "Against measurements, and as a share of their mean size, HSE06 missed the volumes of 12 dopants in Si, Ge, GaAs and diamond by 20% on average, the pressure shifts of 16 levels in Si, Ge, GaAs and InP by 19%, and the traceless dipoles of 6 defects in Si and diamond by 26%, with every clear sign right. Most of those levels' shifts are largely the band's own. No other host was checked, and so no oxide or nitride.", "definitions": "Strain and stress are positive in tension. The conventional cell's a lies along x and its b in the plane of x and y, and tensors are listed as xx, yy, zz, yz, xz and xy. The elastic dipole is minus the formation energy's slope in the strain, with the atoms' chemical potentials fixed. The relaxation volume is that energy's slope in the pressure, where 1 Å³ is 6.24 meV/GPa. It's the crystal's change of volume at a fixed number of sites. An atom's listed neighbours are only its nearest, and may leave out bonds that are over about a tenth longer. A charged defect's values depend on where its electrons go, and have the Fermi level tied to the valence band's top unless they name the conduction band. Where a strain splits either edge, dipoles and slopes take its mean, while the series takes the highest valence state and the lowest conduction one. Under biaxial strain the crystal is a film on the named plane with a free face, and under uniaxial stress a bar along the named direction with free sides, both by linear elasticity. Slopes are for the printed orientation under each equivalent plane or direction. The series takes at each sign the one that lowers the energy most, as if the defect could turn. Each charge is oriented and turned by itself, so the difference of two charges' printed slopes needn't be a level's.", "notes": ["All the methods share a supercell and k-point that needn't have the host's symmetry. Where an unpaired electron has nearly equal orbitals to choose from, that can pick one or turn the dipole."], "host_crystal": {"space_group": "Fm-3m", "a_b_c_Å": {"HSE06": [4.202, 4.202, 4.202], "DD-r²SCAN": [4.166, 4.166, 4.166], "r²SCAN": [4.204, 4.204, 4.204]}, "volume_per_atom_Å3": {"HSE06": 9.27, "DD-r²SCAN": 9.04, "r²SCAN": 9.29}, "bulk_modulus_GPa": {"HSE06": 167, "DD-r²SCAN": 181, "r²SCAN": 167}, "elastic_constants_in_HSE06_GPa": {"C11": 306, "C12": 97, "C44": 155}, "band_gap_eV": {"HSE06": 6.55, "DD-r²SCAN": 8.94, "r²SCAN": 5.69}, "gap_under_pressure_meV_per_GPa": {"HSE06": 64.5, "DD-r²SCAN": 64.7, "r²SCAN": 61.2, "G₀W₀": 73.0}, "dipole_to_add_per_unit_charge_for_the_conduction_band_in_HSE06_eV": [10.8, 10.8, 10.8, 0.0, 0.0, 0.0]}, "states": [{"charge": 1, "net_spin_μB": 2, "structure_in_HSE06": {"point_group_within_0.04_Å": "m-3m", "in_words": "One Cu has 6 O at 2.03 Å, and lies on a site of Mg, which in the perfect crystal has 6 neighbours at a mean 2.10 Å. The largest moments, in μB, are 1.04 on Cu, 0.14 on O, 0.14 on O and 0.14 on O.", "nearest_atoms_Å": ["Cu 0.00 0.00 0.00", "O -2.03 0.00 0.00", "O 0.00 2.03 0.00", "O 0.00 0.00 -2.03", "O 0.00 0.00 2.03", "O 0.00 -2.03 0.00", "O 2.03 0.00 0.00"]}, "Bader_charges_and_volumes_in_HSE06": "Cu +1.44 e and 7.7 Å³; the perfect host's Mg +1.74 e and 4.5 Å³; the perfect host's O -1.74 e and 14.1 Å³", "elastic_dipole_eV": {"HSE06": [-1.4, -1.4, -1.4, 0.0, 0.0, 0.0], "DD-r²SCAN": [-2.0, -2.0, -2.0, 0.0, 0.0, 0.0], "r²SCAN": [-1.0, -1.0, -1.0, 0.0, 0.0, 0.0]}, "relaxation_volume_Å3": {"HSE06": -1.3, "DD-r²SCAN": -1.8, "r²SCAN": -0.9}, "relaxation_volume_with_the_Fermi_level_at_the_conduction_band_Å3": {"HSE06": 9.0, "DD-r²SCAN": 8.6, "r²SCAN": 8.9}, "slopes_of_the_formation_energy": {"meV_per_%_of_biaxial_strain": {"(0 0 1), (0 1 0), (1 0 0)": {"HSE06": 19, "DD-r²SCAN": 28, "r²SCAN": 14}}, "meV_per_%_of_strain_under_uniaxial_stress": {"[1 1 0], [1 -1 0], [1 0 -1], [0 1 1], [1 0 1], [0 1 -1]": {"HSE06": 9, "DD-r²SCAN": 13, "r²SCAN": 6}}}}, {"charge": 0, "net_spin_μB": 1, "structure_in_HSE06": {"point_group_within_0.04_Å": "mmm", "in_words": "One Cu has 6 O at 2.04 to 2.20 Å, and lies on a site of Mg, which in the perfect crystal has 6 neighbours at a mean 2.10 Å. The largest moments, in μB, are 0.76 on Cu.", "nearest_atoms_Å": ["Cu 0.00 0.00 0.00", "O 0.00 0.00 -2.04", "O 0.00 0.00 2.04", "O -2.12 0.00 0.00", "O 2.12 0.00 0.00", "O 0.00 2.20 0.00", "O 0.00 -2.20 0.00"]}, "Bader_charges_and_volumes_in_HSE06": "Cu +1.21 e and 8.6 Å³", "elastic_dipole_eV": {"HSE06": [0.1, 3.5, -2.4, 0.0, 0.0, 0.0], "DD-r²SCAN": [1.9, 1.9, -2.6, 0.0, 0.0, 0.0], "r²SCAN": [1.9, 1.9, -2.7, 0.0, 0.0, 0.0]}, "relaxation_volume_Å3": {"HSE06": 0.4, "DD-r²SCAN": 0.4, "r²SCAN": 0.4}, "slopes_of_the_formation_energy": {"meV_per_%_of_biaxial_strain": {"(0 0 1)": {"HSE06": -51, "DD-r²SCAN": -54, "r²SCAN": -56}, "(0 1 0)": {"HSE06": 45, "DD-r²SCAN": 18, "r²SCAN": 20}, "(1 0 0)": {"HSE06": -11, "DD-r²SCAN": 18, "r²SCAN": 20}}, "meV_per_%_of_strain_under_uniaxial_stress": {"[1 1 0], [1 -1 0]": {"HSE06": -24, "DD-r²SCAN": -25, "r²SCAN": -26}, "[1 0 -1], [1 0 1]": {"HSE06": 21, "DD-r²SCAN": 9, "r²SCAN": 9}, "[0 1 1], [0 1 -1]": {"HSE06": -5, "DD-r²SCAN": 9, "r²SCAN": 9}}}}, {"charge": -1, "net_spin_μB": 0, "structure_in_HSE06": {"point_group_within_0.1_Å": "m-3m", "in_words": "One Cu has 6 O at 2.22 Å and 12 Mg at 2.93 to 2.94 Å, and lies on a site of Mg, which in the perfect crystal has 6 neighbours at a mean 2.10 Å.", "nearest_atoms_Å": ["Cu 0.00 0.00 0.00", "O 0.00 0.00 -2.22", "O 0.00 0.00 2.22", "O 0.00 -2.22 0.00", "O 2.22 0.00 0.00", "O -2.22 0.00 0.00", "O 0.00 2.22 0.00", "Mg -2.08 2.08 0.00", "Mg -2.08 0.00 2.07", "Mg 0.00 2.08 2.08", "Mg 2.08 2.08 0.00", "Mg -2.08 -2.08 0.00", "Mg 0.00 -2.08 -2.08", "Mg 2.08 0.00 -2.07", "Mg 2.08 -2.08 0.00", "Mg -2.07 0.00 -2.08", "Mg 0.00 2.08 -2.08", "Mg 0.00 -2.08 2.08", "Mg 2.07 0.00 2.08"]}, "Bader_charges_and_volumes_in_HSE06": "Cu +0.62 e and 10.4 Å³", "elastic_dipole_eV": {"HSE06": [4.9, 4.9, 4.9, 0.0, 0.0, 0.0], "DD-r²SCAN": [5.2, 5.2, 5.2, 0.0, 0.0, 0.0], "r²SCAN": [4.6, 4.6, 4.6, 0.0, 0.0, 0.0]}, "relaxation_volume_Å3": {"HSE06": 4.7, "DD-r²SCAN": 4.6, "r²SCAN": 4.4}, "relaxation_volume_with_the_Fermi_level_at_the_conduction_band_Å3": {"HSE06": -5.6, "DD-r²SCAN": -5.8, "r²SCAN": -5.4}, "slopes_of_the_formation_energy": {"meV_per_%_of_biaxial_strain": {"(0 0 1), (0 1 0), (1 0 0)": {"HSE06": -67, "DD-r²SCAN": -73, "r²SCAN": -63}}, "meV_per_%_of_strain_under_uniaxial_stress": {"[1 1 0], [1 -1 0], [1 0 -1], [0 1 1], [1 0 1], [0 1 -1]": {"HSE06": -32, "DD-r²SCAN": -34, "r²SCAN": -30}}}}], "levels": [{"transition": "(+1/0)", "above_the_valence_band_eV": {"HSE06": 1.39, "DD-r²SCAN": 2.27, "r²SCAN": 1.18}, "growth_of_its_distance_from_the_valence_band_meV_per_GPa": {"HSE06": 11, "DD-r²SCAN": 13, "r²SCAN": 8}, "growth_of_its_distance_from_the_conduction_band_meV_per_GPa": {"HSE06": 54, "DD-r²SCAN": 52, "r²SCAN": 53}}, {"transition": "(0/-1)", "above_the_valence_band_eV": {"HSE06": 3.8, "DD-r²SCAN": 5.35, "r²SCAN": 3.09}, "growth_of_its_distance_from_the_valence_band_meV_per_GPa": {"HSE06": 27, "DD-r²SCAN": 26, "r²SCAN": 25}, "growth_of_its_distance_from_the_conduction_band_meV_per_GPa": {"HSE06": 37, "DD-r²SCAN": 38, "r²SCAN": 36}}], "agreement_of_the_methods": "Each of the defect's volumes and slopes has 3 methods. Of the 18 that aren't close to zero, they differ on the sign of 2 (the biaxial slope for the charge 0 on (1 0 0) and the uniaxial slope for the charge 0 on [0 1 1]), and their range is a median 12% of the largest size. They agree on the order of the charges' volumes.", "series_in_HSE06": {"hydrostatic_pressure": {"volume_change_%": [-1.5, 0.0, 1.5], "pressure_GPa": [2.59, 0.0, -2.42], "band_gap_eV": [6.718, 6.554, 6.395], "charge_+1": {"change_in_formation_energy_meV": [-20, 0, 20], "the_same_at_the_conduction_band_meV": [144, 0, -140], "mean_distance_from_Cu_to_its_6_nearest_O_Å": [2.021, 2.028, 2.036]}, "charge_0": {"change_in_formation_energy_meV": [6, 0, -6], "mean_distance_from_Cu_to_its_6_nearest_O_Å": [2.108, 2.118, 2.127]}, "charge_-1": {"change_in_formation_energy_meV": [74, 0, -72], "mean_distance_from_Cu_to_its_6_nearest_O_Å": [2.211, 2.223, 2.234]}, "(+1/0)_above_the_valence_band_eV": [1.418, 1.392, 1.366], "(0/-1)_above_the_valence_band_eV": [3.871, 3.803, 3.737]}, "biaxial_strain_on_(0 0 1)_unless_another_is_named": {"strain_%": [-2.0, -1.0, 0.0, 1.0, 2.0], "stress_GPa": [-7.76, -3.63, 0.0, 3.2, 6.02], "volume_change_per_unit_strain": 1.36, "band_gap_eV": [6.792, 6.671, 6.554, 6.392, 6.232], "rise_of_the_valence_top_beyond_its_mean_slope_meV": [51, 29, 0, 15, 28], "charge_+1": {"change_in_formation_energy_meV": [13, 10, 0, 32, 62], "the_same_at_the_conduction_band_meV": [251, 126, 0, -130, -260], "mean_distance_from_Cu_to_its_6_nearest_O_Å": [2.013, 2.021, 2.028, 2.035, 2.042]}, "charge_0": {"plane": ["(0 1 0)", "(0 1 0)", null, "(0 0 1)", "(0 0 1)"], "change_in_formation_energy_meV": [-119, -58, 0, -53, -104], "mean_distance_from_Cu_to_its_6_nearest_O_Å": [2.104, 2.111, 2.118, 2.129, 2.14]}, "charge_-1": {"change_in_formation_energy_meV": [67, 34, 0, -85, -178], "mean_distance_from_Cu_to_its_6_nearest_O_Å": [2.202, 2.212, 2.223, 2.235, 2.246]}, "(+1/0)_above_the_valence_band_eV": [1.26, 1.324, 1.392, 1.307, 1.226], "(0/-1)_above_the_valence_band_eV": [3.99, 3.896, 3.803, 3.771, 3.728]}, "uniaxial_stress_along_[1 1 0]_unless_another_is_named": {"strain_%": [-1.0, 0.0, 1.0], "stress_GPa": [-3.36, 0.0, 3.15], "volume_change_per_unit_strain": 0.65, "band_gap_eV": [6.59, 6.554, 6.438], "rise_of_the_valence_top_beyond_its_mean_slope_meV": [33, 0, 45], "charge_+1": {"change_in_formation_energy_meV": [23, 0, 53], "the_same_at_the_conduction_band_meV": [59, 0, -63], "mean_distance_from_Cu_to_its_6_nearest_O_Å": [2.025, 2.028, 2.032]}, "charge_0": {"direction": ["[1 0 -1]", null, "[1 1 0]"], "change_in_formation_energy_meV": [-28, 0, -26], "mean_distance_from_Cu_to_its_6_nearest_O_Å": [2.114, 2.118, 2.123]}, "charge_-1": {"change_in_formation_energy_meV": [-3, 0, -79], "mean_distance_from_Cu_to_its_6_nearest_O_Å": [2.217, 2.223, 2.228]}, "(+1/0)_above_the_valence_band_eV": [1.341, 1.392, 1.313], "(0/-1)_above_the_valence_band_eV": [3.828, 3.803, 3.75]}}, "run_times": ["HSE06 relaxation and search for lower states of the perfect supercell, in the DFT code (160 atoms): 27 s on one H100.", "HSE06 relaxation and search for lower states, in the DFT code, 3 runs (160 atoms): 26 to 58 s each on one H200.", "HSE06 relaxations and searches for lower states under strain of the perfect supercell, in the DFT code (160 atoms): 40 s on one H100.", "HSE06 relaxations and searches for lower states under strain of the perfect supercell, in the DFT code, 4 runs (160 atoms): 38 to 82 s each on one H200.", "HSE06 relaxations and searches for lower states under strain, in the DFT code, 3 runs (160 atoms): 157 to 260 s each on one H200.", "DD-r²SCAN relaxation and search for lower states of the perfect supercell, in the DFT code (160 atoms): 33 s on one H200.", "DD-r²SCAN relaxation and search for lower states, in the DFT code, 3 runs (160 atoms): 41 to 55 s each on one H200.", "r²SCAN relaxation and search for lower states of the perfect supercell, in the DFT code (160 atoms): 104 s on 8 vCPUs (AMD EPYC).", "r²SCAN relaxation and search for lower states, in the DFT code, 3 runs (160 atoms): 230 to 368 s each on 8 vCPUs (AMD EPYC)."]}